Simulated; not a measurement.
{"material": "Im-3m Mo(110) on I-42d ZnSnSb₂(110)", "family": "metals on semiconductors and insulators", "design": {"substrate": "ZnSnSb2", "film": "Mo", "fit": 1}, "method": "One abrupt interface between two stoichiometric slabs in vacuum, at 0 K, with the film strained to the substrate. Indices are on the axes of each space group's standard setting. Each crystal was relaxed beforehand in r²SCAN+rVV10 in VASP. The learned potential PET-MAD ranked its faces and endings, and with D3 chose the arrangement, and but for magnetic metals and some other magnets set the film's thinning and inner displacements and each slab's far face, which DFT holds as they are. r²SCAN+rVV10 in our DFT code (PAW, 480 eV, dipole correction) relaxed up to 6 Å on each side of the interface, and the same atoms of each slab alone, for up to three pairs of endings. The values are those of the pair with the highest work of separation less the cost of its two cuts, which is the potential's less what the bare slabs gain in DFT. Band edges are those of the unstrained bulk crystals in HSE06, plus any spin–orbit shift from r²SCAN in VASP, lined up by the atoms' potentials in each slab's middle, and followed to the interface along any field there.", "check_against_measurements": {"summary": "The barriers were compared with published measurements on 249 pairs, whatever face was measured and with a pair's two barriers related by its measured gap, and were 0.45 eV off for electrons and 0.53 for holes (root mean square), with the largest misses on wide gaps. Their differences between two substrates under one metal beat predicting none, though for electrons only narrowly without the gaps of over 5 eV, but those between two metals on one substrate didn't: they were 0.44 eV off against 0.38, though 70% of those measured at 0.2 eV or more had the right sign. The works were compared with those of 62 pairs, mostly from liquid drops on ceramics or glass and then raised by 28% (the median by which the solid metals' calculated surface energies exceed their liquids' measured surface tensions), and were 0.76 J/m² too high on average, most of all on nitrides, SiC and diamond, and their differences were worse than predicting none (1.04 against 0.54 J/m²). The dipole is unchecked. Where two metals' barriers were calculated to differ by 0.65 eV or more, the measured difference was typically a third of that, so a ranking of metals is the calculation's, and may not hold in real contacts. The 25 electron barriers that were calculated at 0.6 eV or less, with 1.5 eV or more for holes, were 0.5 eV too low on average. About a fifth of the library was added after this comparison: most of its magnets, ordered alloys and semimetals, every crystal of over 24 atoms, and those with Pr, Nd or a noble gas. Eleven electron barriers with those metals, seven of them Cr's, were then 0.77 eV off, or 0.43 without Cr on BN, which was 2.2 eV too low. Three more were stopped unfinished.", "properties": {"electron barrier": {"bar": "missed, with an error in a change of substrate of 0.63 eV, against a bar of 0.40 and 1.31 for predicting no change", "least_change_taken_as_resolved": "0.65 eV"}, "hole barrier": {"bar": "missed, with an error in a change of substrate of 0.80 eV, against a bar of 0.40 and 1.71 for predicting no change", "least_change_taken_as_resolved": "0.8 eV"}}, "failed": {"a barrier's change between two metals on one substrate": "an error of 0.44 eV, against a bar of 0.40 and 0.38 for predicting no change", "work of separation": "an error in a change of 1.04 J/m², against a bar of 0.45 and 0.54 for predicting no change"}}, "warnings": ["Nothing tests how far the two crystals would react in time, or whether this interface could be grown. Other faces, endings or oxygen contents can give very different values."], "caution": "Some of these results are doubtful; see the notes after them.", "substrate": {"formula": "ZnSnSb2", "space_group": "I-42d", "lattice_lengths_A": [6.287, 6.287, 12.616], "face": "(110)", "cells_in_the_ending": 1, "outer_planes_before_relaxing": "ZnSnSb₂, ZnSnSb₂ at 2.3 Å", "on_the_relaxed_bare_face": "each element's outermost atom lies at a depth of 0.0 Å for Sb, 0.8 Å for Sn and 0.8 Å for Zn", "hse06_gap_eV": 0.36, "r2scan_rvv10_gap_without_spin_orbit_coupling_eV": 0.23, "spin_orbit_coupling_included": true, "bare_ionisation_energy_eV": 4.61, "bare_electron_affinity_eV": 4.24}, "film": {"formula": "Mo", "space_group": "Im-3m", "lattice_lengths_A": [3.149, 3.149, 3.149], "face": "(110)", "cells_in_the_ending": 1, "outer_planes_before_relaxing": "Mo, Mo at 2.2 Å", "note": "The lattice lengths are the unstrained crystal's, and the bare levels the strained film's.", "bare_work_function_eV": 4.65}, "fit": "8 cells of Mo(110) on 1 of ZnSnSb₂(110), with [1-1-2] along [1-11], in 56.1 Å² and 88 atoms; the film is strained by +0.2% and −0.2% in the plane and +0.1% along its normal", "values": {"electron_barrier_eV": 0.14, "hole_barrier_eV": 0.22, "work_of_separation_J_per_m2": 2.46, "shortest_distance_across_A": 2.65, "interface_dipole_eV": 0.27}, "standard_errors": {"electron_barrier_eV": 0.2, "hole_barrier_eV": 0.2, "interface_dipole_eV": 0.2}, "definitions": {"electron_barrier_eV": "The substrate's conduction edge less the Fermi level.", "hole_barrier_eV": "The Fermi level less the substrate's valence edge.", "work_of_separation_J_per_m2": "The energy to part the interface into two relaxed slabs, with the film still strained.", "shortest_distance_across_A": "The shortest distance between an atom of the substrate and one of the film.", "interface_dipole_eV": "How far joining raises the film's levels against the substrate's, from where a common vacuum level puts them.", "standard_errors": "Rough allowances for tied endings, a field in a slab, charge in r²SCAN's bands or a semimetal's gap on the k-mesh. They aren't statistical, and leave out the method's own error."}, "search": ["the learned potential PET-MAD, with D3's dispersion, relaxed 32 placings, and has a work of separation of 2.56 J/m² for this one", "ZnSnSb₂ ends, before relaxing and in one cell of its face, in ZnSnSb₂, ZnSnSb₂ at 2.3 Å"], "other_endings": [], "bonding": "shortest distance across 2.65 Å (Mo–Sn, the film's atom first); contacts within 1.17 times their covalent radii and 0.7 Å of both atoms' shortest: Mo–Sn 7.1 per nm² at 2.65–3.24 Å, Mo–Zn 7.1 per nm² at 2.66–3.17 Å, Mo–Sb 14.3 per nm² at 2.70–3.18 Å", "structure": {"cell_A": [[7.717, 0.0, 0.0], [-2.595, 7.268, 0.0], [0.0, 0.0, 48.0]], "symbols": "Sb Zn Sn Sb Sb Zn Sn Sb Sb Zn Sn Sb Sb Zn Sn Sb Sb Zn Sn Sb Sb Zn Sn Sb Sb Zn Sn Sb Sb Zn Sn Sb Sb Zn Sn Sb Sb Zn Sn Sb Mo Mo Mo Mo Mo Mo Mo Mo Mo Mo Mo Mo Mo Mo Mo Mo Mo Mo Mo Mo Mo Mo Mo Mo Mo Mo Mo Mo Mo Mo Mo Mo Mo Mo Mo Mo Mo Mo Mo Mo Mo Mo Mo Mo Mo Mo Mo Mo", "substrate_atoms": 40, "positions_from_the_learned_potential_A": [[3.66, 2.76, 7.27], [3.43, 0.21, 8.03], [6.1, 3.93, 8.02], [-1.46, 6.55, 7.22], [2.65, 6.46, 9.61], [-2.51, 7.2, 9.57], [2.55, 3.64, 9.71], [-0.06, 2.57, 9.87], [-1.38, 6.27, 11.8], [-1.3, 3.63, 11.94], [3.86, 0.0, 11.94], [3.92, 2.82, 12.06], [0.06, 2.82, 14.04], [2.56, 3.63, 14.16], [0.0, 0.0, 14.16], [2.48, 6.26, 14.28], [3.78, 2.63, 16.27], [1.26, 7.27, 16.39], [-1.3, 3.63, 16.39], [-1.24, 6.46, 16.5], [2.62, 6.46, 18.49], [0.0, 0.0, 18.61], [2.56, 3.63, 18.61], [-0.08, 2.63, 18.73], [-1.37, 6.26, 20.71], [-1.3, 3.63, 20.83], [3.86, 0.0, 20.83], [3.92, 2.82, 20.95], [0.07, 2.8, 22.9], [2.53, 3.66, 22.99], [-2.57, 7.25, 23.08], [2.5, 6.26, 23.17], [3.75, 2.6, 25.05], [1.28, 7.25, 25.25], [6.37, 3.64, 25.17], [-1.23, 6.45, 25.47], [2.44, 6.54, 27.55], [-2.48, 7.07, 27.67], [2.92, 3.44, 27.58], [-0.2, 2.67, 27.61], [2.6, 0.83, 40.78], [1.3, 7.19, 38.65], [2.6, 0.83, 36.43], [1.3, 7.19, 34.22], [2.59, 0.84, 32.03], [1.28, 7.2, 29.88], [2.59, 3.56, 40.78], [3.88, 2.65, 38.65], [2.59, 3.56, 36.43], [3.88, 2.65, 34.22], [2.59, 3.57, 31.95], [3.92, 2.63, 29.92], [-2.56, 7.19, 40.78], [-1.27, 6.28, 38.65], [-2.57, 7.19, 36.43], [-1.27, 6.28, 34.22], [-2.56, 7.19, 31.94], [-1.24, 6.26, 29.88], [0.02, 2.65, 40.78], [1.31, 1.74, 38.65], [0.02, 2.65, 36.43], [1.31, 1.74, 34.2], [0.03, 2.65, 31.94], [1.39, 1.69, 29.74], [0.02, 5.38, 40.78], [1.31, 4.47, 38.65], [0.01, 5.37, 36.43], [1.31, 4.47, 34.21], [0.03, 5.37, 32.0], [1.27, 4.49, 29.68], [2.58, 6.28, 40.78], [3.88, 5.38, 38.65], [2.58, 6.28, 36.43], [3.87, 5.38, 34.2], [2.59, 6.28, 31.93], [3.93, 5.35, 29.71], [5.17, 1.74, 40.78], [6.46, 0.83, 38.65], [5.17, 1.74, 36.43], [6.46, 0.83, 34.21], [5.19, 1.73, 32.03], [6.44, 0.85, 29.7], [5.16, 4.47, 40.78], [-1.26, 3.56, 38.65], [5.16, 4.47, 36.43], [-1.26, 3.56, 34.22], [5.16, 4.48, 32.03], [6.43, 3.58, 29.88]], "relaxed_positions_A": [[3.66, 2.76, 7.27], [3.43, 0.21, 8.03], [6.1, 3.93, 8.02], [-1.46, 6.55, 7.22], [2.65, 6.46, 9.61], [-2.51, 7.2, 9.57], [2.55, 3.64, 9.71], [-0.06, 2.57, 9.87], [-1.38, 6.27, 11.8], [-1.3, 3.63, 11.94], [3.86, 0.0, 11.94], [3.92, 2.82, 12.06], [0.06, 2.82, 14.04], [2.56, 3.63, 14.16], [0.0, 0.0, 14.16], [2.48, 6.26, 14.28], [3.78, 2.63, 16.27], [1.26, 7.27, 16.39], [-1.3, 3.63, 16.39], [-1.24, 6.46, 16.5], [2.62, 6.46, 18.49], [0.0, 0.0, 18.61], [2.56, 3.63, 18.61], [-0.08, 2.63, 18.73], [-1.37, 6.26, 20.71], [-1.3, 3.63, 20.83], [3.86, 0.0, 20.83], [3.92, 2.82, 20.95], [0.05, 2.8, 22.89], [2.52, 3.66, 22.98], [-2.56, 7.25, 23.09], [2.5, 6.27, 23.16], [3.72, 2.61, 25.04], [1.27, 7.26, 25.24], [6.37, 3.6, 25.19], [-1.24, 6.42, 25.48], [2.4, 6.48, 27.55], [-2.53, 7.04, 27.67], [2.97, 3.42, 27.61], [-0.13, 2.7, 27.61], [2.62, 0.83, 40.8], [1.31, 7.19, 38.68], [2.62, 0.83, 36.45], [1.31, 7.18, 34.24], [2.59, 0.85, 32.05], [1.3, 7.21, 29.91], [2.61, 3.55, 40.8], [3.9, 2.64, 38.68], [2.61, 3.55, 36.45], [3.9, 2.64, 34.25], [2.59, 3.57, 32.0], [3.93, 2.62, 29.94], [-2.55, 7.19, 40.8], [-1.26, 6.28, 38.68], [-2.55, 7.19, 36.45], [-1.26, 6.28, 34.25], [-2.54, 7.17, 31.96], [-1.23, 6.26, 29.88], [0.04, 2.64, 40.8], [1.33, 1.73, 38.68], [0.04, 2.64, 36.45], [1.33, 1.73, 34.22], [0.04, 2.64, 31.98], [1.37, 1.69, 29.83], [0.03, 5.37, 40.8], [1.32, 4.46, 38.68], [0.03, 5.37, 36.45], [1.31, 4.47, 34.22], [0.04, 5.36, 32.01], [1.27, 4.49, 29.76], [2.6, 6.28, 40.8], [3.89, 5.37, 38.68], [2.6, 6.28, 36.45], [3.89, 5.37, 34.23], [2.6, 6.28, 31.98], [3.91, 5.37, 29.8], [5.19, 1.74, 40.8], [6.48, 0.83, 38.68], [5.19, 1.73, 36.45], [6.47, 0.83, 34.23], [5.22, 1.71, 32.04], [6.44, 0.85, 29.7], [5.18, 4.46, 40.8], [-1.25, 3.55, 38.68], [5.18, 4.46, 36.45], [-1.25, 3.55, 34.24], [5.16, 4.47, 32.05], [6.44, 3.55, 29.9]], "largest_force_eV_per_A": 0.058}, "notes_on_the_results": {"known_limit": "Against measurements of liquid metals on crystals with a gap, this method's works of separation did worse than predicting no change. They are those of ideal, clean faces, and can be many times the measured ones, above all on diamond, SiC and nitrides. Our DFT code often warns that a k-mesh, which is shifted off Γ, lacks the crystal's symmetry. For 107 bulk crystals with that warning, the HSE06 gaps were within 0.1 eV of VASP's. Its effect on the slabs is untested. ", "warnings": ["r²SCAN all but closes ZnSnSb₂'s gap, so its edges are less sure.", "The Fermi level has reached r²SCAN's own conduction band, whose carriers hold it back, so the barriers are less sure. The edges are read just behind the relaxed atoms."]}, "run_times": ["structure search with the learned potential PET-MAD and D3 (88 atoms): 148 s on 16 vCPUs (AMD EPYC).", "r²SCAN+rVV10 potentials and edges of a bulk crystal in our DFT code (8 atoms): 10 s on 16 vCPUs (AMD EPYC).", "HSE06 band edges of a bulk crystal in our DFT code (8 atoms): 34 s on 16 vCPUs (Intel Xeon).", "r²SCAN+rVV10 relaxation of a slab in our DFT code, 3 runs (40 to 88 atoms): 32 to 152 s each on 16 vCPUs (AMD EPYC, Intel Xeon).", "r²SCAN+rVV10 single point of a slab in our DFT code (88 atoms): 166 s on 60 vCPUs (AMD EPYC).", "r²SCAN+rVV10 single point of a slab in our DFT code, 2 runs (40 to 48 atoms): 23 to 83 s each on 16 vCPUs (AMD EPYC)."]}